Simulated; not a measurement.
{"property": "segregation of a dopant, solute or vacancy to a planar fault", "host": "WSi2", "host_structure": "C11b", "fault": "stacking fault on (1 1 0), with a shift of 1/4[1 -1 1]", "guest": "a vacancy of Si", "series": ["Guests on sites of Si at the stacking fault on (1 1 0), with a shift of 1/4[1 -1 1] in C11b WSi2"], "definition": "A segregation energy is that of the cell with the guest at a site, less that with it at the reference, 12.5 Å from the fault's middle. A negative one means that the fault binds the guest.", "method": "r²SCAN, with plane waves and PAW, in a fixed periodic cell of 132 sites, in which the faults lie 25 Å apart and the guest 9.0 Å from its images. The learned potential PET-MAD, which knows no charge, relaxed 15 starts, with the guest or its neighbours pushed off each site. r²SCAN relaxed every atom, from each ideal site, keeping each start's symmetry. The plane waves faded out smoothly about a cutoff of 330 eV, with Gaussian smearing of 0.2 eV, and energies are taken to zero width. It was relaxed on 3×3×1 k-points, and its energy is on 8×8×2. The DFT code's search for lower electronic states ran on each final structure, on the coarser mesh, and included magnetic ones. PBEsol and RPBE repeated the main sites as single points on r²SCAN's structures, at 330 and 330 eV. The structures were scaled by 0.999 for PBEsol and 1.011 for RPBE, which brings the pure host to that functional's own volume. There is no spin–orbit coupling, and no vibration or temperature. Neighbours are listed out to 3.15 Å, or to 1.22 times the nearest one's distance if that is more.", "known_errors": "These segregation energies haven't been checked against measurements. Wider or longer cells, or denser k-meshes, moved the energies of ten substitutional solutes in nonmagnetic elemental metals by 0.005 eV (5%) on average, and at most by 0.02. Larger cells weren't tried in compounds. A search with three times the starts and no symmetry changed one of 13 cases drawn at random, none of them an interstitial, by over 0.01 eV. That was Ni in TiN, by 0.06, which can leave its site in several directions. A metal's expansion is an estimate, corrected by the finer mesh's stress and a guessed stiffness, and can differ by 0.05 Å from its relaxed structure's.", "segregation_energy_on_the_site_nearest_the_fault's_middle_eV": {"r2SCAN": -0.777, "PBEsol": -0.722, "RPBE": -0.707}, "agreement": "The methods agree on the sign. They span 0.07, or 10% of their mean size.", "sites": [{"height_ang": 1.11, "segregation_energy_eV": {"r2SCAN": -0.777, "PBEsol": -0.722, "RPBE": -0.707}, "r2SCAN": {"without_the_guest": {"neighbours_ang": "2 Si at 2.577, 2 W at 2.591, 2 W at 2.609, 1 Si at 2.612, 1 Si at 2.622, 1 Si at 2.634, 1 W at 2.636", "bader_charge_e": -0.04}, "neighbours_ang": "1 Si at 2.374, 1 Si at 2.382, 1 Si at 2.458, 1 Si at 2.487, 1 Si at 2.502, 1 W at 2.631, 2 W at 2.661, 1 W at 2.680, 1 W at 2.689, 1 Si at 3.115, 1 Si at 3.121, 1 Si at 3.135", "segregation_on_the_coarser_mesh_eV": -0.829}}, {"height_ang": -3.38, "segregation_energy_eV": {"r2SCAN": -0.233, "PBEsol": -0.217, "RPBE": -0.211}, "r2SCAN": {"without_the_guest": {"neighbours_ang": "1 Si at 2.577, 2 W at 2.603, 3 W at 2.612, 1 Si at 2.612, 1 Si at 2.625, 2 Si at 2.632", "bader_charge_e": -0.04}, "neighbours_ang": "1 Si at 2.397, 1 Si at 2.426, 1 Si at 2.457, 1 Si at 2.490, 1 Si at 2.508, 1 W at 2.661, 2 W at 2.667, 1 W at 2.683, 1 W at 2.689, 2 Si at 3.137, 1 Si at 3.144", "segregation_on_the_coarser_mesh_eV": -0.294}}, {"height_ang": -5.65, "segregation_energy_eV": {"r2SCAN": -0.136}, "r2SCAN": {"without_the_guest": {"neighbours_ang": "1 Si at 2.570, 3 W at 2.608, 2 W at 2.617, 4 Si at 2.631", "bader_charge_e": -0.03}, "neighbours_ang": "1 Si at 2.426, 1 Si at 2.461, 1 Si at 2.469, 2 Si at 2.484, 3 W at 2.666, 1 W at 2.694, 1 W at 2.703, 2 Si at 3.142", "segregation_on_the_coarser_mesh_eV": -0.181}}, {"height_ang": -10.19, "segregation_energy_eV": {"r2SCAN": -0.003}, "r2SCAN": {"without_the_guest": {"neighbours_ang": "1 Si at 2.577, 5 W at 2.612, 4 Si at 2.629", "bader_charge_e": -0.04}, "neighbours_ang": "1 Si at 2.441, 2 Si at 2.463, 2 Si at 2.478, 2 W at 2.670, 1 W at 2.676, 1 W at 2.681, 1 W at 2.690", "segregation_on_the_coarser_mesh_eV": -0.008}}, {"height_ang": 12.46, "role": "the reference", "stands_at_eV": 0.0, "r2SCAN": {"without_the_guest": {"neighbours_ang": "1 Si at 2.577, 5 W at 2.612, 4 Si at 2.628", "bader_charge_e": -0.04}, "neighbours_ang": "1 Si at 2.441, 2 Si at 2.463, 2 Si at 2.479, 2 W at 2.670, 2 W at 2.678, 1 W at 2.690"}}], "relaxation_volume_at_the_reference_from_the_cell's_pressure_r2SCAN_ang3": -2.0, "clean_fault_r2SCAN": {"energy_mJ_per_m2": 518, "expansion_along_the_normal_ang": -0.06, "volume_for_each_site_ang3": 13.38}, "perfect_crystal_r2SCAN": {"space_group": "I4/mmm (139)", "unstrained_cell_to_which_the_indices_refer": {"a_ang": 3.211, "b_ang": 3.211, "c_ang": 7.804, "alpha": 90.0, "beta": 90.0, "gamma": 90.0}, "bulk_modulus_at_fixed_shape_and_sites_GPa": 237}, "structures_r2SCAN": {"about": "The atoms are those nearest the guest, in Å from it, with z along the fault's normal.", "cell_ang": [[9.029, 0.0, 0.0], [4.46, 7.85, 0.0], [-2.257, 0.0, 24.918]], "at_a_height_of_1.11_ang": ["Si -0.026 -1.203 -2.046", "Si 2.067 -1.185 -0.002", "Si 1.085 0.630 2.113", "Si -2.160 -1.232 -0.004", "Si -0.031 2.502 0.009", "W -0.032 1.337 -2.265", "W -1.162 -0.660 2.300", "W 2.291 1.355 -0.002", "W 0.005 -2.680 -0.017", "W -2.329 1.344 -0.008", "Si -2.219 0.002 -2.186", "Si 2.228 0.010 -2.185", "Si 1.089 -1.939 2.209", "Si -1.159 1.931 2.216", "Si 2.197 2.650 -2.211", "W -2.262 -2.604 -2.223", "W 2.275 -2.604 -2.221", "W 3.378 -0.668 2.250", "Si -1.114 -3.264 2.243", "W 1.083 3.283 2.255", "Si -3.405 0.661 2.243", "Si -2.309 2.654 -2.217", "Si 3.335 1.954 2.248", "Si -0.019 3.906 -2.188", "Si -4.502 -0.032 0.000", "Si -0.020 0.002 4.502", "Si -3.389 -1.961 2.232", "Si -2.241 -3.923 0.000", "Si -2.252 3.920 -0.001", "W 1.117 -0.643 -4.475"], "at_the_reference": ["Si -2.110 -1.228 0.000", "Si 1.099 0.640 2.110", "Si 1.100 0.640 -2.109", "Si 2.175 -1.188 0.000", "Si 0.041 2.479 0.000", "W 0.037 -2.669 0.000", "W -2.303 1.352 0.000", "W -1.141 -0.664 -2.331", "W -1.141 -0.663 2.331", "W 2.325 1.353 0.000", "Si -1.123 1.927 -2.220", "Si 1.120 -1.928 2.220", "Si 1.121 -1.928 -2.221", "Si -1.124 1.928 2.220", "Si -1.089 -3.261 2.256", "Si -1.089 -3.261 -2.256", "Si -3.374 0.665 2.256", "Si -3.373 0.664 -2.256", "W 3.403 -0.653 2.285", "W 1.112 3.282 2.285", "W 1.113 3.282 -2.285", "W 3.403 -0.654 -2.285", "Si -3.365 -1.957 2.245", "Si -3.365 -1.958 -2.245", "Si -2.243 -3.897 0.000", "Si -4.497 -0.024 0.000", "Si 3.368 1.961 2.268", "Si 3.368 1.960 -2.268", "Si 0.008 0.006 4.519", "Si 0.009 0.005 -4.519"]}, "run_times": ["r²SCAN relaxation of the perfect crystal, in the DFT code (3 atoms): 45 s on 8 vCPUs (AMD EPYC).", "a search of a boundary's structures on the learned potential PET-MAD (33 atoms): 40 s on 16 vCPUs (Intel Xeon).", "r²SCAN relaxation of a fault, with single points of it and of the perfect crystal, in the DFT code (33 atoms): 418 s on 16 vCPUs (AMD EPYC).", "a search of a guest's sites and forms on the learned potential PET-MAD (132 atoms): 40 s on 16 vCPUs (AMD EPYC).", "r²SCAN runs of the wide cell without a guest, in the DFT code, 2 runs (132 atoms): 98 to 252 s each on 16 vCPUs (AMD EPYC).", "r²SCAN relaxation and single point of a guest at one site, in the DFT code, 5 runs (131 atoms): 504 to 1,665 s each on 16 vCPUs (AMD EPYC, Intel Xeon, Intel Xeon 6975P-C).", "PBEsol search for the perfect crystal's volume, in the DFT code (3 atoms): 11 s on 8 vCPUs (AMD EPYC).", "PBEsol single points on r²SCAN's structures, in the DFT code, 3 runs (131 atoms): 420 to 842 s each on 16 vCPUs (AMD EPYC 9755, Intel Xeon).", "RPBE search for the perfect crystal's volume, in the DFT code (3 atoms): 21 s on 8 vCPUs (AMD EPYC).", "RPBE single points on r²SCAN's structures, in the DFT code, 3 runs (131 atoms): 313 to 892 s each on 16 vCPUs (AMD EPYC, Intel Xeon)."]}